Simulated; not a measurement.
{"formula": "MoO3", "space_group": "P2_1/c", "property": "effective masses", "method": {"name": "r²SCAN without spin–orbit coupling or phonons, as the bare bands' conductivity masses, averaged over each edge's carriers at 300 K", "program": "The DFT code and BoltzTraP2 26.3.1", "known_error": "In our tests against HSE06 with spin–orbit coupling, r²SCAN's mean masses were 8% off for the electrons of 12 semiconductors and 13% off for the holes of nine, which were mostly too light."}, "notes": ["A carrier's mass is the harmonic mean over directions.", "The distance to the next band is the least at one k-point, among the states within 0.1 eV of the edge.", "The remaining notes are on the crystal's structure and ground state.", "A crystal with this formula and space group has been made, but this one began from another, predicted structure, and needn't have the same arrangement of atoms.", "The gap in r²SCAN is typically 20 to 30% too narrow, by our tests."], "structure": {"cell": {"a": 5.53, "b": 5.484, "c": 7.183, "beta": 91.26}, "sites": [["Mo", "4e", 0.2437, 0.1665, 0.2411], ["O", "4e", 0.0238, 0.505, 0.2846], ["O", "4e", 0.2537, 0.1884, 0.5033], ["O", "4e", 0.4597, 0.5574, 0.7151]], "relaxed_in": "r²SCAN", "starting_structure": "a guess, made by putting other elements into another crystal's structure, and relaxing or resizing it with learned potentials"}, "values": {"electron_mass_mₑ": 0.67, "electron_masses_by_direction_mₑ": {"at 2° from c": 0.33, "along b": 1.3, "at 2° from the normal to the bc plane": 1.4}, "electron_density_of_states_mass_mₑ": 2.1, "effective_density_of_conduction_states_at_300_K_per_cm3": 7.5e+19, "conduction_bottom_at": "Γ", "distance_to_the_next_conduction_band_eV": 0.0, "hole_mass_mₑ": 2.7, "hole_masses_by_direction_mₑ": {"along b": 2.4, "along a": 2.4, "normal to the ab plane": 3.7}, "hole_density_of_states_mass_mₑ": 5.8, "effective_density_of_valence_states_at_300_K_per_cm3": 3.5e+20, "valence_top_at": "Γ", "distance_to_the_next_valence_band_eV": 0.0}, "ground_state": {"method": "r²SCAN", "program": "dft", "energy_above_hull_meV_per_atom": 0, "magnetic_order": "none"}, "run_times": {"this_property": ["r²SCAN single point with band energies, 5 runs (16 atoms, 48 k-points): from 9 s (bands at 78 k-points) to 13 s (bands at 320 k-points) on 16 vCPUs (AMD EPYC), summing to 54 s.", "r²SCAN single point with band energies (16 atoms, 48 k-points, bands at 18 k-points): 8 s on 4 vCPUs (AMD EPYC).", "BoltzTraP2, band interpolation and Boltzmann transport (16 atoms, 8 bands, 620 irreducible k-points): 30 s on 4 vCPUs (AMD EPYC).", "Together these used 17 vCPU-minutes."]}}